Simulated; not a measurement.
{"film": "amorphous InGaZnO₄ (cooled at 3 K/ps)", "defect": "one H in an oxygen vacancy", "series": "Single H atoms in oxygen vacancies in amorphous InGaZnO₄ (cooled at 3 K/ps), from site to site", "method": "Plane-wave PAW DFT in our DFT code, at the one k-point (¼, ¼, ¼) and at the film's own fixed lattice. r²SCAN found the structures, with the middle of a smooth cutoff at 330 eV in the searches and then at 540 eV. HSE06, DD-PBE0 and HISS are single points at those structures, at 510 eV. DD-PBE0 has 1/ε∞ = 0.275 of exact exchange, by the film's calculated ε∞, and HISS is a double range-separated hybrid. An even number of electrons was relaxed without spin, and then tested for a lower magnetic state in r²SCAN, but in the hybrids only at saddles with a narrow gap. \"HSE06, relaxed\" is no single point, but has each structure converged again in HSE06. At each charge DFT relaxed starting structures about the site, and for a full shell that stayed there a learned potential proposed more. The lowest form at the site was taken, which needn't be the lowest in the cell. Where hops were searched, it then settled, step by step, into any lower minimum that it reaches with its electrons kept, either over less than 0.2 eV or, if that minimum is no hop away, by a way no higher than its lowest hop. Values are for the settled form unless they say otherwise. Only forms with the H on metal were searched, and a hydroxyl beside trapped electrons may lie lower. Further electrons count as the defect's if a metal within 4.2 Å of the H has a good share of them, so their trap may be a new bond beside it. Some starts at −1 moved metals or an O by 1 to 3 Å to make room for one, and how fast such a form arises is unknown. The learned potential followed up only the first round of those starts, and only where that gave a new or lower form. A hop moves an O or H by over 1.5 Å to another site, or changes what an H is bonded to. It keeps any trapped electrons at every minimum and saddle on its way, and in r²SCAN has a barrier back of at least 0.15 eV. Its barrier is r²SCAN's highest saddle over the start, with no zero-point energy or correction for images. Where it has several, those within 0.1 eV of that one were tested too, and some lower ones, as where its prefactor is large. Its rate adds the waiting time over any of them that lengthens the wait by a quarter or more in some method. An untested one may still be the slowest. A rate is along that one way, and counts no time in any minimum but the start. A hop's end may fall further. A single hop may be undone, so these aren't the activation energies of diffusion. Climbing-image nudged elastic bands (NEBs) ran towards the likeliest neighbouring minima. A saddle was sought at each hump, and any that converged was relaxed down both sides, until saddles, or NEBs with no hump, joined the two ends, or a few rounds had run. The lowest hops found are given, with each sort of end in turn. Rates are from harmonic transition-state theory with quantum modes and no thermal expansion, times Skodje and Truhlar's tunnelling factor for a parabolic barrier. A prefactor is one saddle's rate divided by exp(−barrier/kT), so it includes the zero-point energy, which the barrier leaves out. Every method's rate has r²SCAN's prefactor, in which any other mode within 15 cm⁻¹ of zero counts as 15. The modes are the whole cell's, at the lower cutoff. Structures and charges are r²SCAN's. In, Ga and Zn count as bonded to O within 2.65, 2.35 and 2.5 Å, and to H within 2.45, 2.2 and 2.25. A bond to O is broken or made if it passes that by 0.15 Å on both sides. Coordinates are in Å from the O, the vacant site, the H or the middle of two H.", "film's_making": "The film is modelled by 8 cubic, periodic and stoichiometric cells of 168 atoms, with no surface and no hydrogen of their own. A learned potential cooled each from a melt, at 3 K/ps from 1,900 to 700 K, at no pressure. r²SCAN relaxed the cells to zero pressure, though a cube keeps a shear stress of about 1 GPa, and aged them: it put a vacancy (neutral, and +2) or a proton at each O, or a hydride beside each metal atom, relaxed, undid that and relaxed again, and kept any form that was over 0.04 eV lower with no O–O or metal–metal bond. A wider search can still find lower ones. A sputtered or ALD film isn't made so, and its structure may differ.", "known_errors": "At 34 sites r²SCAN's search was repeated with twice the effort and another seed. Of their 50 lowest barriers, 37 stayed within 0.05 eV. The rest moved by a median of 24%, and three several-fold, mostly as the defect began in another form. At the full cutoff and with opposite finite differences, 12 hops' r²SCAN prefactors moved by 0.08 of a decade (root mean square; 20%), but the harmonic approximation itself wasn't tested. Converged again in cells eight times as large, in r²SCAN at the lower cutoff, 61 barriers moved by 0.10 eV (root mean square; 12% of their mean), and most where the defect rearranges the film widely. Nine more had saddles whose filled level lay over r²SCAN's conduction edge or within 0.3 eV of it, and at least four of those ionised. Even with their electrons kept at the defect, the nine fell by 25% on average (17% in HSE06 at those structures), and two by over 75%. At the same structures, 31 r²SCAN barriers differed in VASP by 0.05 eV (root mean square; 6%). Against the RPA at the same structures, 36 barriers of defects with H were on average 12% lower in r²SCAN, and 7 to 8% in HSE06 and DD-PBE0, while HISS's scattered by 12%. For 24 of bare vacancies, the root mean square difference was 5% in HSE06 and DD-PBE0, 10% in r²SCAN and 14% in HISS.", "lab_check": "We found no measured barrier or rate that is known to be this defect's, so these values are unchecked. Models of films' anneals and transistors' drift that were built on like calculations have missed their tests against measurements.", "cell": {"atoms": "In24 Ga24 Zn24 O96", "side_Å": 12.8, "film's_density_g/cm³": 5.88}, "site": "cell 8, site 166 (In3), an O that was chosen at random, apart from its cell's others", "charges": [{"charge": "+1", "start": {"vacant_O_site_in_the_perfect_film": {"its_metals_(and_how_many_O_each_has)": "In at 1.99 Å (6 O), In at 2.09 Å (6 O), In at 2.15 Å (6 O)", "Bader_charge_e": -1.27, "electron's_potential_energy_over_the_mean_at_O_eV": 0.59}, "hydrogen_is": "H on metal", "hydrogen": [{"nearest_O_Å": 2.441, "its_metals": "In at 1.85 Å (5 O), In at 2.04 Å (5 O)", "Bader_charge_e": -0.46}]}, "search": "36 relaxations at neighbouring places, 22 NEBs and 27 saddles", "hops": [{"hop": "from H on metal to a hydroxyl", "saddles_on_the_way": 1, "H_moves_Å": [3.21], "film's_change": {"furthest_move": "O by 0.74 Å", "move_over_0.5_Å": "1 O", "bonds_broken": "2 In–O"}, "saddle": {"its_unstable_mode_moves_most": "H", "hydrogen": [{"nearest_O_Å": 1.666, "its_metals": "In at 1.77 Å (3 O), In at 2.18 Å (5 O)", "Bader_charge_e": -0.12}], "atoms_within_3.5_Å_of_the_moving_H_xyz": "H 0.00 0.00 0.00; O -0.96 0.89 1.04; In 0.60 -1.27 -1.07; In 0.82 1.89 0.70; Zn -1.23 -0.33 2.55; O 0.73 -1.10 2.59; O -1.08 0.00 -2.71; O 0.03 2.89 -1.12; O -0.54 -3.04 -0.60; Zn -2.93 0.97 0.63; O -3.00 -1.22 -0.01; Ga -2.00 -2.65 0.47; O 2.35 1.36 2.06; O 2.22 -2.59 -0.63", "imaginary_wavenumber_cm⁻¹": 486}, "end": {"hydrogen_is": "a hydroxyl", "hydrogen": [{"nearest_O_Å": 0.974, "next_O_Å": 2.16, "between_those_O_Å": 2.82, "nearest_O's_metals": "Zn at 2.07 Å (5 O), Zn at 2.13 Å (6 O), In at 2.19 Å (5 O)", "Bader_charge_e": 0.55}], "trapped_electrons": {"of_the_highest_filled_level": "In with 3 O has 30% (and gains 0.94 e), In with 5 O has 7% (and gains 0.16 e)", "closest_of_those_metals": "In–In at 3.20 Å, against 3.24 in the perfect film"}}, "end_over_the_start_eV": {"r²SCAN": -0.56, "HSE06": -0.7, "DD-PBE0": -0.7, "HISS": -0.64, "HSE06, relaxed": -0.7}, "barrier_eV": {"r²SCAN": 0.8, "HSE06": 0.78, "DD-PBE0": 0.79, "HISS": 0.84, "HSE06, relaxed": 0.78}, "barrier's_range_across_methods": {"eV": 0.07, "percent_of_their_mean": 8}, "zero-point_change_eV": -0.02, "rates": {"100 °C": {"prefactor_THz": 19.0, "log10_of_the_rate_per_second": {"r²SCAN": 2.5, "HSE06": 2.7, "DD-PBE0": 2.6, "HISS": 1.9, "HSE06, relaxed": 2.8}, "range_in_decades": 0.9, "H's_rate_over_D's": 1.5}, "250 °C": {"prefactor_THz": 16.0, "log10_of_the_rate_per_second": {"r²SCAN": 5.5, "HSE06": 5.7, "DD-PBE0": 5.6, "HISS": 5.1, "HSE06, relaxed": 5.7}, "range_in_decades": 0.6, "H's_rate_over_D's": 1.4}, "400 °C": {"prefactor_THz": 15.0, "log10_of_the_rate_per_second": {"r²SCAN": 7.2, "HSE06": 7.3, "DD-PBE0": 7.2, "HISS": 6.9, "HSE06, relaxed": 7.3}, "range_in_decades": 0.5, "H's_rate_over_D's": 1.3}}}, {"hop": "from H on metal to a hydroxyl", "saddles_on_the_way": 2, "H_moves_Å": [1.84], "film's_change": {"furthest_move": "O by 1.22 Å", "move_over_0.5_Å": "2 O and 1 In", "bonds_broken": "2 In–O, 1 Ga–O and 1 Zn–O", "bonds_made": "1 In–O"}, "saddle": {"its_unstable_mode_moves_most": "H", "hydrogen": [{"nearest_O_Å": 1.612, "its_metals": "In at 1.86 Å (4 O)", "Bader_charge_e": -0.09}], "atoms_within_3.5_Å_of_the_moving_H_xyz": "H 0.00 0.00 0.00; O 0.40 0.38 -1.51; In -0.43 -1.26 1.30; In 2.28 1.03 -0.86; In -0.32 1.72 1.99; Ga -0.83 -0.69 -2.50; O 1.68 2.10 1.01; O -2.46 -0.04 -1.59; O -1.13 2.80 0.20; O -0.67 -2.38 -1.83; O 1.09 -2.73 0.96; O -2.03 0.52 2.28; In -2.58 1.97 -1.08", "imaginary_wavenumber_cm⁻¹": 762}, "end": {"hydrogen_is": "a hydroxyl", "hydrogen": [{"nearest_O_Å": 0.969, "next_O_Å": 2.25, "between_those_O_Å": 3.2, "nearest_O's_metals": "Ga at 2.04 Å (5 O), In at 2.25 Å (5 O)", "Bader_charge_e": 0.56}], "trapped_electrons": {"of_the_highest_filled_level": "In with 3 O has 28% (and gains 0.85 e), In with 5 O has 9% (and gains 0.27 e)", "closest_of_those_metals": "In–In at 2.99 Å, against 3.24 in the perfect film"}}, "end_over_the_start_eV": {"r²SCAN": -0.28, "HSE06": -0.39, "DD-PBE0": -0.39, "HISS": -0.32, "HSE06, relaxed": -0.4}, "barrier_eV": {"r²SCAN": 1.07, "HSE06": 1.09, "DD-PBE0": 1.11, "HISS": 1.22, "HSE06, relaxed": 1.08}, "barrier's_range_across_methods": {"eV": 0.14, "percent_of_their_mean": 13}, "zero-point_change_eV": -0.05, "rates": {"100 °C": {"prefactor_THz": 88.0, "log10_of_the_rate_per_second": {"r²SCAN": -0.5, "HSE06": -0.7, "DD-PBE0": -1.0, "HISS": -2.5, "HSE06, relaxed": -0.7}, "range_in_decades": 1.9, "H's_rate_over_D's": 2.0}, "250 °C": {"prefactor_THz": 58.0, "log10_of_the_rate_per_second": {"r²SCAN": 3.4, "HSE06": 3.3, "DD-PBE0": 3.1, "HISS": 2.0, "HSE06, relaxed": 3.3}, "range_in_decades": 1.4, "H's_rate_over_D's": 1.6}, "400 °C": {"prefactor_THz": 48.0, "log10_of_the_rate_per_second": {"r²SCAN": 5.7, "HSE06": 5.5, "DD-PBE0": 5.4, "HISS": 4.6, "HSE06, relaxed": 5.6}, "range_in_decades": 1.1, "H's_rate_over_D's": 1.5}}}, {"hop": "from H on metal to a hydroxyl", "saddles_on_the_way": 2, "H_moves_Å": [2.5], "film's_change": {"furthest_move": "In by 0.95 Å", "move_over_0.5_Å": "1 In and 1 O", "bonds_broken": "3 In–O", "bonds_made": "1 In–O"}, "saddle": {"its_unstable_mode_moves_most": "H", "hydrogen": [{"nearest_O_Å": 1.65, "its_metals": "In at 1.82 Å (3 O)", "Bader_charge_e": -0.04}], "atoms_within_3.5_Å_of_the_moving_H_xyz": "H 0.00 0.00 0.00; O -1.10 0.11 -1.22; In 0.60 -1.13 1.29; Ga 0.24 -0.48 -2.54; O -1.06 0.81 2.40; O 1.64 0.75 -2.16; O 0.47 -2.14 -1.79; In 0.66 1.91 2.03; In -1.54 2.17 -1.09; O -0.10 3.00 0.25; O -0.59 -2.89 0.94; In -3.23 -0.73 -0.62; O 2.13 -2.54 0.99", "imaginary_wavenumber_cm⁻¹": 804}, "end": {"hydrogen_is": "a hydroxyl", "hydrogen": [{"nearest_O_Å": 0.976, "next_O_Å": 2.71, "between_those_O_Å": 2.78, "nearest_O's_metals": "Ga at 2.11 Å (5 O), In at 2.18 Å (6 O), In at 2.55 Å (6 O)", "Bader_charge_e": 0.52}], "trapped_electrons": {"of_the_highest_filled_level": "In with 3 O has 26% (and gains 0.94 e), In with 5 O has 5% (and gains 0.17 e)", "closest_of_those_metals": "In–In at 2.95 Å, against 3.24 in the perfect film"}}, "end_over_the_start_eV": {"r²SCAN": -0.22, "HSE06": -0.37, "DD-PBE0": -0.37, "HISS": -0.35, "HSE06, relaxed": -0.42}, "barrier_eV": {"r²SCAN": 1.08, "HSE06": 1.06, "DD-PBE0": 1.08, "HISS": 1.15, "HSE06, relaxed": 1.06}, "barrier's_range_across_methods": {"eV": 0.1, "percent_of_their_mean": 9}, "zero-point_change_eV": -0.02, "rates": {"100 °C": {"prefactor_THz": 14.0, "log10_of_the_rate_per_second": {"r²SCAN": -1.4, "HSE06": -1.2, "DD-PBE0": -1.4, "HISS": -2.5, "HSE06, relaxed": -1.1}, "range_in_decades": 1.3, "H's_rate_over_D's": 2.0}, "250 °C": {"prefactor_THz": 10.0, "log10_of_the_rate_per_second": {"r²SCAN": 2.6, "HSE06": 2.8, "DD-PBE0": 2.6, "HISS": 1.9, "HSE06, relaxed": 2.8}, "range_in_decades": 0.9, "H's_rate_over_D's": 1.6}, "400 °C": {"prefactor_THz": 8.8, "log10_of_the_rate_per_second": {"r²SCAN": 4.9, "HSE06": 5.0, "DD-PBE0": 4.9, "HISS": 4.3, "HSE06, relaxed": 5.0}, "range_in_decades": 0.7, "H's_rate_over_D's": 1.5}}}]}], "note_on_the_runs": "A run of rough relaxations has up to four, with the time of all and the steps of the longest.", "run_times": ["rough r²SCAN relaxations of a search, in our DFT code, 9 runs (168 atoms): 292 to 622 s each on 8 vCPUs (AMD EPYC).", "rough r²SCAN bands, with their saddles and descents, in our DFT code, 22 runs (168 atoms): 193 to 2,261 s each on 8 vCPUs (AMD EPYC, Intel Xeon).", "r²SCAN saddle search and single point, in our DFT code, 3 runs (168 atoms): 330 to 339 s each on 8 vCPUs (AMD EPYC).", "single points in HSE06, DD-PBE0, HISS, with the search for lower states, in our DFT code, 6 runs (168 atoms): 40 to 83 s each on one H200.", "HSE06 saddle search and single point, in our DFT code, 3 runs (168 atoms): 26 to 38 s each on one H200.", "r²SCAN relaxation and single point, in our DFT code, 3 runs (168 atoms): 258 to 383 s each on 8 vCPUs (AMD EPYC).", "HSE06 relaxation and single point, in our DFT code, 3 runs (168 atoms): 22 to 24 s each on one H200.", "the whole cell's rough r²SCAN force constants, by finite differences, in our DFT code, 3 runs (168 atoms): 175 to 196 s each on one H200.", "the whole cell's rough r²SCAN force constants, by finite differences, in our DFT code (168 atoms): 195 s on one H100."]}